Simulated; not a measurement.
{"property": "segregation of a dopant, solute or vacancy to a planar fault", "host": "InN", "host_structure": "wurtzite", "fault": "I2 stacking fault on (0 0 0 1)", "guest": "Te on a site of N, at a charge of +1", "series": ["Guests on sites of N at the I2 stacking fault on (0 0 0 1) in wurtzite InN"], "definition": "A segregation energy is that of the cell with the guest at a site, less that with it at the reference, 11.1 Å from the fault's middle. A negative one means that the fault binds the guest. The cell has a uniform background of opposite charge, and no free carriers. The record is for this charge alone, which needn't be the stable one. The fault is polar: in r²SCAN an electron's potential energy steps by −0.19 eV across it, as the height rises towards the cation face. So a positive guest lies 0.190 eV higher anywhere above the fault, until free carriers screen the step. Its energies are shifted to count from the crystal on the other side, with the repeated cell's own field taken out. Every method takes r²SCAN's step, so they agree more than they otherwise would.", "method": "r²SCAN, with plane waves and PAW, in a fixed periodic cell of 192 sites, in which the faults lie 23 Å apart and the guest 12.3 Å from its images. The learned potential PET-MAD, which knows no charge, relaxed 24 starts, with the guest or its neighbours pushed off each site. r²SCAN relaxed every atom, from each ideal site and from a form off it, shaken and without symmetry. The plane waves faded out smoothly about a cutoff of 510 eV, with Gaussian smearing of 0.01 eV, and energies are taken to zero width. The k-mesh was 2×2×1, shifted off Γ. The DFT code's search for lower electronic states ran on each final structure, and included magnetic ones. HSE06 and PBEsol repeated the main sites as single points on r²SCAN's structures, at 480 and 480 eV. The structures were scaled by 0.998 for PBEsol, which brings the pure host to that functional's own volume. There is no spin–orbit coupling, and no vibration or temperature. Neighbours are listed out to 2.64 Å, or to 1.22 times the nearest one's distance if that is more.", "known_errors": "No segregation energy has been checked against a measurement. Wider or longer cells moved ten guests' energies by 0.003 eV (3%) on average, and at most by 0.019. A search with about three times the starts, and harder shakes, changed one of 32 cases drawn at random by over 0.01 eV: an interstitial H, by 0.08. None of those guests had a lone pair.", "segregation_energy_on_the_site_nearest_the_fault's_middle_eV": {"r2SCAN": -0.089, "HSE06": -0.109, "PBEsol": -0.057}, "agreement": "The methods agree on the sign. They span 0.052, or 61% of their mean size.", "sites": [{"height_ang": -0.35, "segregation_energy_eV": {"r2SCAN": -0.089, "HSE06": -0.109, "PBEsol": -0.057}, "r2SCAN": {"without_the_guest": {"stacking": "cubic", "neighbours_ang": "3 In at 2.166, 1 In at 2.174", "bader_charge_e": -1.53}, "neighbours_ang": "3 In at 2.681, 1 In at 2.725", "move_off_the_site_ang": 0.1, "bader_charge_e": -0.72, "gap_on_a_mesh_that_misses_the_band_edges_eV": 1.1}}, {"height_ang": 2.52, "segregation_energy_eV": {"r2SCAN": 0.14, "HSE06": 0.132, "PBEsol": 0.146}, "r2SCAN": {"without_the_guest": {"stacking": "cubic", "neighbours_ang": "3 In at 2.164, 1 In at 2.174", "bader_charge_e": -1.54}, "neighbours_ang": "3 In at 2.684, 1 In at 2.691", "move_off_the_site_ang": 0.06, "bader_charge_e": -0.73, "gap_on_a_mesh_that_misses_the_band_edges_eV": 1.07}}, {"height_ang": -3.22, "segregation_energy_eV": {"r2SCAN": -0.069}, "r2SCAN": {"without_the_guest": {"stacking": "hexagonal", "neighbours_ang": "4 In at 2.165", "bader_charge_e": -1.54}, "neighbours_ang": "3 In at 2.681, 1 In at 2.725", "move_off_the_site_ang": 0.08, "bader_charge_e": -0.73, "gap_on_a_mesh_that_misses_the_band_edges_eV": 1.11}}, {"height_ang": 5.39, "segregation_energy_eV": {"r2SCAN": 0.258}, "r2SCAN": {"without_the_guest": {"stacking": "hexagonal", "neighbours_ang": "3 In at 2.162, 1 In at 2.168", "bader_charge_e": -1.55}, "neighbours_ang": "3 In at 2.684, 1 In at 2.691", "move_off_the_site_ang": 0.05, "bader_charge_e": -0.74, "gap_on_a_mesh_that_misses_the_band_edges_eV": 1.07}}, {"height_ang": -8.95, "segregation_energy_eV": {"r2SCAN": -0.002}, "r2SCAN": {"without_the_guest": {"stacking": "hexagonal", "neighbours_ang": "3 In at 2.163, 1 In at 2.168", "bader_charge_e": -1.55}, "neighbours_ang": "3 In at 2.685, 1 In at 2.720", "move_off_the_site_ang": 0.12, "bader_charge_e": -0.74, "gap_on_a_mesh_that_misses_the_band_edges_eV": 1.17}}, {"height_ang": 11.12, "role": "the reference", "stands_at_eV": 0.19, "r2SCAN": {"without_the_guest": {"stacking": "hexagonal", "neighbours_ang": "3 In at 2.163, 1 In at 2.168", "bader_charge_e": -1.55}, "neighbours_ang": "3 In at 2.685, 1 In at 2.720", "move_off_the_site_ang": 0.12, "bader_charge_e": -0.74, "gap_on_a_mesh_that_misses_the_band_edges_eV": 1.15}}], "clean_fault_r2SCAN": {"energy_mJ_per_m2": 83.4, "expansion_along_the_normal_ang": 0.038, "volume_for_each_site_ang3": 15.62}, "perfect_crystal_r2SCAN": {"space_group": "P6_3mc (186)", "unstrained_cell_to_which_the_indices_refer": {"a_ang": 3.548, "b_ang": 3.548, "c_ang": 5.722, "alpha": 90.0, "beta": 90.0, "gamma": 120.0}, "bulk_modulus_at_fixed_shape_and_sites_GPa": 140, "unstrained_gap_eV": 0.08}, "structures_r2SCAN": {"about": "The atoms are those nearest the guest, in Å from it, with z along the fault's normal.", "cell_ang": [[10.643, -6.145, 0.0], [0.0, 12.289, 0.0], [-1.774, -1.024, 22.926]], "at_a_height_of_-0.35_ang": ["Te 0.000 0.000 0.000", "In 2.164 1.249 0.972", "In -0.001 -2.499 0.971", "In -2.164 1.249 0.971", "In -0.001 0.000 -2.725", "N 0.000 2.131 -2.893", "N 1.845 -1.066 -2.893", "N -1.846 -1.066 -2.894", "N 1.833 3.164 0.093", "N 3.656 0.005 0.093", "N -1.824 -3.170 0.092", "N 1.823 -3.169 0.093", "N -3.657 0.005 0.092", "N -1.833 3.164 0.093", "N 1.831 1.057 3.077", "N -0.001 -2.116 3.077", "N -1.833 1.057 3.077"], "at_the_reference": ["Te 0.000 0.000 0.000", "In -2.163 -1.249 0.986", "In 0.000 2.497 0.986", "In 2.163 -1.249 0.986", "In 0.000 0.000 -2.720", "N 1.844 -1.064 -2.890", "N 0.000 2.129 -2.890", "N -1.844 -1.064 -2.890", "In 0.000 0.000 3.639", "N 3.654 -0.011 0.105", "N -1.836 -3.159 0.105", "N 1.836 -3.159 0.105", "N -3.654 -0.011 0.105", "N -1.817 3.170 0.105", "N 1.817 3.170 0.105", "N -1.824 -1.053 3.080", "N 0.000 2.106 3.080", "N 1.824 -1.053 3.080"]}, "run_times": ["r²SCAN relaxation of the perfect crystal, in the DFT code (4 atoms): 14 s on 8 vCPUs (AMD EPYC).", "r²SCAN relaxation of a fault, with single points of it and of the perfect crystal, in the DFT code, 2 runs (16 to 36 atoms): 78 to 188 s each on 16 vCPUs (AMD EPYC).", "a search of a guest's sites and forms on the learned potential PET-MAD (192 atoms): 275 s on 16 vCPUs (AMD EPYC).", "r²SCAN runs of the wide cell without a guest, in the DFT code, 2 runs (192 atoms): 28 to 160 s each on 16 vCPUs (AMD EPYC, Intel Xeon).", "r²SCAN relaxation and single point of a guest at one site, in the DFT code, 12 runs (192 atoms): 314 to 3,696 s each on 16 vCPUs (AMD EPYC, Intel Xeon, Intel Xeon 6975P-C).", "HSE06 single points on r²SCAN's structures, in the DFT code (192 atoms): 80 s on one H100.", "PBEsol search for the perfect crystal's volume, in the DFT code (4 atoms): 5 s on 8 vCPUs (AMD EPYC).", "PBEsol single points on r²SCAN's structures, in the DFT code, 3 runs (192 atoms): 320 to 919 s each on 16 vCPUs (Intel Xeon)."]}